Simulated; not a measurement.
{"material": "Pmn2₁ Te₂SO₇(010) on I4₁/amd ZrSiO₄(110)", "family": "junctions of semiconductors and insulators", "design": {"substrate": "ZrSiO4", "film": "Te2SO7", "fit": 1}, "method": "One abrupt interface between two stoichiometric slabs in vacuum, at 0 K, with the film strained to the substrate. Indices are on the axes of each space group's standard setting. Each crystal was relaxed beforehand in r²SCAN+rVV10 in VASP. The learned potential PET-MAD ranked its faces and endings, and with D3 chose the arrangement, and but for magnetic metals and some other magnets set the film's thinning and inner displacements and each slab's far face, which DFT holds as they are. r²SCAN+rVV10 in our DFT code (PAW, 480 eV, dipole correction) relaxed up to 6 Å on each side of the interface, and the same atoms of each slab alone, for up to three pairs of endings. The values are those of the pair with the highest work of separation less the cost of its two cuts, which is the potential's less what the bare slabs gain in DFT. Band edges are those of the unstrained bulk crystals in HSE06, plus any spin–orbit shift from r²SCAN in VASP, lined up by the atoms' potentials in each slab's middle, and followed to the interface along any field there.", "check_against_measurements": {"summary": "The valence offsets were compared with published measurements on 103 pairs, whatever face was measured, and the conduction offsets on 40, many of them derived from measured gaps. They were 0.91 and 0.93 eV off (root mean square). Half of the valence offsets were within 0.38 eV, but 19 missed by over 1 eV, and the worst by 3.9 eV. Sorted afterwards, those with a face that is said to be made neutral by a partly filled plane, or with a warning of a field, did no better than predicting no change, and those with a gap of over 6 eV were about 1.2 eV off. The work and the dipole are unchecked. About a fifth of the library was added after this comparison: most of its magnets, ordered alloys and semimetals, every crystal of over 24 atoms, and those with Pr, Nd or a noble gas.", "properties": {"valence offset": {"bar": "missed, with a mean error in a change of 0.92 eV, against a bar of 0.35 and 1.76 for predicting no change", "least_change_taken_as_resolved": "0.95 eV"}, "conduction offset": {"bar": "missed, with a mean error in a change of 0.70 eV, against a bar of 0.35 and 1.42 for predicting no change", "least_change_taken_as_resolved": "0.95 eV"}}}, "warnings": ["Nothing tests how far the two crystals would react in time, or whether this interface could be grown. Other faces, endings or oxygen contents can give very different values."], "substrate": {"formula": "ZrSiO4", "space_group": "I4_1/amd", "lattice_lengths_A": [6.605, 6.605, 5.99], "face": "(110)", "cells_in_the_ending": 1, "outer_planes_before_relaxing": "O₂, ZrSi at 0.9 Å, O₂ at 1.7 Å, O₂ at 2.3 Å", "on_the_relaxed_bare_face": "each element's outermost atom lies at a depth of 0.0 Å for O, 0.8 Å for Si and 1.0 Å for Zr", "hse06_gap_eV": 6.49, "r2scan_rvv10_gap_without_spin_orbit_coupling_eV": 5.27, "spin_orbit_coupling_included": true, "bare_ionisation_energy_eV": 9.27, "bare_electron_affinity_eV": 2.78}, "film": {"formula": "Te2SO7", "space_group": "Pmn2_1", "lattice_lengths_A": [8.824, 6.931, 4.598], "face": "(010)", "cells_in_the_ending": 1, "outer_planes_before_relaxing": "O, SO₂ at 1.5 Å, O at 2.4 Å", "on_the_relaxed_bare_face": "each element's outermost atom lies at a depth of 0.0 Å for O, 1.3 Å for S and 3.2 Å for Te", "note": "The lattice lengths are the unstrained crystal's, and the bare levels the strained film's.", "hse06_gap_eV": 4.83, "r2scan_rvv10_gap_without_spin_orbit_coupling_eV": 4.11, "spin_orbit_coupling_included": true, "bare_ionisation_energy_eV": 9.17, "bare_electron_affinity_eV": 4.35}, "fit": "2 cells of Te₂SO₇(010) on 3 of ZrSiO₄(110), with [001] along [1-10], in 83.9 Å² and 264 atoms; the film is strained by +1.8% and +1.6% in the plane and −1.1% along its normal", "values": {"valence_offset_eV": -0.91, "conduction_offset_eV": -2.58, "work_of_separation_J_per_m2": 0.25, "shortest_distance_across_A": 2.49, "interface_dipole_eV": -1.01, "alignment": "staggered (type II), with the lower conduction edge in Te₂SO₇ and the higher valence edge in ZrSiO₄"}, "standard_errors": {}, "definitions": {"valence_offset_eV": "The film's valence edge less the substrate's.", "conduction_offset_eV": "The film's conduction edge less the substrate's.", "work_of_separation_J_per_m2": "The energy to part the interface into two relaxed slabs, with the film still strained.", "shortest_distance_across_A": "The shortest distance between an atom of the substrate and one of the film.", "interface_dipole_eV": "How far joining raises the film's levels against the substrate's, from where a common vacuum level puts them."}, "search": ["the learned potential PET-MAD, with D3's dispersion, relaxed 32 placings, and has a work of separation of 0.29 J/m² for this one", "ZrSiO₄ ends, before relaxing and in one cell of its face, in O₂, ZrSi at 0.9 Å, O₂ at 1.7 Å, O₂ at 2.3 Å", "Te₂SO₇ ends, before relaxing and in one cell of its face, in O, SO₂ at 1.5 Å, O at 2.4 Å"], "other_endings": [], "bonding": "shortest distance across 2.49 Å (O–Zr, the film's atom first); contacts within 1.17 times their covalent radii and 0.7 Å of both atoms' shortest: O–Zr 2.4 per nm² at 2.49 Å", "structure": {"cell_A": [[-7.864, 5.042, 0.0], [-0.918, -10.084, 0.0], [0.0, 0.0, 56.0]], "symbols": "O O Zr Si O O O O Zr Si O O O O Zr Si O O O O Zr Si O O O O Zr Si O O O O Zr Si O O O O Zr Si O O O O Zr Si O O O O Zr Si O O O O Zr Si O O O O Zr Si O O O O Zr Si O O O O Zr Si O O O O Zr Si O O O O Zr Si O O O O Zr Si O O O O Zr Si O O O O Zr Si O O O O Zr Si O O O O Zr Si O O O O Zr Si O O O O Zr Si O O O O Zr Si O O O O Zr Si O O O S O O O Te Te O O O O O O Te Te O O O O S S O O O O Te Te O O O O O O Te Te O O O O S S O O O O Te Te O O O O O O Te Te O O O S O O S O O O Te Te O O O O O O Te Te O O O O S S O O O O Te Te O O O O O O Te Te O O O O S S O O O O Te Te O O O O O O Te Te O O O S O", "substrate_atoms": 144, "positions_from_the_learned_potential_A": [[-6.9, 1.09, 7.08], [-4.18, -1.1, 7.07], [-2.78, -0.0, 8.11], [-4.39, -2.52, 7.87], [-8.06, 2.24, 8.81], [-3.05, -2.23, 8.83], [-1.91, -4.62, 9.51], [-1.33, -0.41, 9.52], [-1.62, -2.52, 10.34], [-5.55, 0.0, 10.37], [-3.37, -3.68, 11.23], [-7.72, 3.68, 11.23], [-2.63, -1.37, 11.83], [-0.6, -3.68, 11.82], [-4.39, -2.52, 12.69], [-2.77, -0.0, 12.69], [-4.08, -0.44, 13.55], [-7.02, 0.44, 13.55], [-0.31, -2.08, 14.17], [-2.92, -2.96, 14.17], [-5.55, -0.0, 15.03], [-1.62, -2.52, 15.03], [-1.76, -1.15, 15.89], [-1.47, -3.89, 15.89], [-6.56, 1.15, 16.5], [-4.54, -1.15, 16.5], [-0.46, -5.04, 17.36], [-4.39, -2.52, 17.36], [-8.01, 2.08, 18.22], [-3.09, -2.08, 18.22], [-1.93, -4.6, 18.84], [-1.3, -0.44, 18.84], [-1.62, -2.52, 19.7], [-5.55, -0.0, 19.7], [-3.37, -3.67, 20.56], [-7.73, 3.67, 20.55], [-2.66, -1.34, 21.15], [-0.56, -3.7, 21.16], [-4.42, -2.5, 22.05], [-2.82, 0.01, 22.03], [-4.14, -0.4, 22.89], [-6.97, 0.41, 22.93], [-0.29, -2.2, 23.51], [-2.95, -2.82, 23.48], [-3.23, -5.01, 24.22], [-1.63, -2.5, 24.46], [-1.39, -1.11, 25.3], [-1.83, -3.92, 25.25], [-2.27, -8.99, 7.08], [-6.5, 3.94, 7.07], [-6.01, -5.04, 8.11], [-6.71, 2.52, 7.87], [-3.43, -7.85, 8.81], [-5.36, 2.82, 8.83], [-4.23, 0.42, 9.51], [-4.56, -5.46, 9.52], [-4.85, -7.56, 10.34], [-0.0, 0.0, 10.37], [-5.68, 1.36, 11.23], [-3.09, -6.41, 11.23], [-5.87, -6.41, 11.83], [-2.91, 1.36, 11.82], [-6.71, 2.52, 12.69], [-6.01, -5.04, 12.69], [-7.31, -5.48, 13.55], [-1.47, 0.44, 13.55], [-3.55, -7.12, 14.17], [-5.24, 2.08, 14.17], [-7.86, 5.04, 15.03], [-3.93, 2.52, 15.03], [-5.0, -6.2, 15.89], [-3.79, 1.15, 15.89], [-1.93, -8.93, 16.5], [-6.85, 3.89, 16.5], [-2.77, -0.0, 17.36], [-6.71, 2.52, 17.36], [-3.38, -8.0, 18.22], [-5.4, 2.96, 18.22], [-4.24, 0.44, 18.84], [-4.54, -5.48, 18.84], [-3.93, 2.52, 19.7], [-7.86, 5.04, 19.7], [-5.68, 1.36, 20.56], [-3.08, -6.41, 20.55], [-5.86, -6.41, 21.14], [-2.93, 1.37, 21.16], [-6.69, 2.5, 22.06], [-6.01, -5.04, 21.99], [-7.34, -5.46, 22.82], [-1.49, 0.43, 22.88], [-3.51, -7.19, 23.51], [-5.29, 2.28, 23.58], [-5.54, -0.03, 24.45], [-4.84, -7.51, 24.48], [-4.61, -6.09, 25.31], [-4.0, 1.17, 25.27], [-4.59, -3.95, 7.08], [-1.87, -6.15, 7.07], [-0.46, -5.04, 8.11], [-2.08, -7.56, 7.87], [-5.74, -2.81, 8.81], [-0.73, -7.27, 8.83], [-7.46, -4.62, 9.51], [-6.88, -0.41, 9.52], [-7.17, -2.52, 10.34], [-3.23, -5.04, 10.37], [-1.05, -8.72, 11.23], [-5.41, -1.36, 11.23], [-8.18, -1.37, 11.83], [-6.15, -3.68, 11.82], [-2.08, -7.56, 12.69], [-8.32, -0.0, 12.69], [-1.76, -5.48, 13.55], [-4.7, -4.6, 13.55], [-5.86, -2.08, 14.17], [-8.47, -2.96, 14.17], [-3.23, -5.04, 15.03], [-7.16, -2.52, 15.03], [-7.31, -1.15, 15.89], [-7.02, -3.89, 15.89], [-4.24, -3.89, 16.5], [-2.22, -6.2, 16.5], [-6.01, -5.04, 17.36], [-2.08, -7.56, 17.36], [-5.7, -2.96, 18.22], [-0.77, -7.12, 18.22], [-7.48, -4.6, 18.84], [-6.85, -0.44, 18.84], [-7.16, -2.52, 19.7], [-3.23, -5.04, 19.7], [-1.06, -8.72, 20.55], [-5.41, -1.37, 20.55], [-8.15, -1.38, 21.18], [-6.15, -3.68, 21.13], [-2.08, -7.56, 22.04], [-8.27, -0.01, 22.05], [-1.75, -5.47, 22.86], [-4.69, -4.61, 22.84], [-5.85, -2.25, 23.54], [-8.53, -2.88, 23.55], [-0.0, -0.03, 24.23], [-7.18, -2.59, 24.49], [-7.06, -1.22, 25.34], [-7.36, -4.03, 25.28], [-7.47, -4.2, 48.93], [-4.04, -6.41, 47.64], [-4.12, -4.91, 47.43], [-5.43, -6.96, 47.44], [-7.13, -4.42, 46.51], [-4.83, -3.83, 45.68], [-5.79, 3.31, 45.68], [-3.04, -4.14, 45.07], [-4.77, 1.81, 45.07], [-5.36, -5.56, 44.99], [-4.91, -0.52, 43.78], [-5.2, -3.2, 43.78], [-6.52, 3.38, 43.78], [-2.35, -4.28, 43.18], [-4.35, 1.25, 43.18], [-7.64, -4.1, 42.23], [-2.74, -1.9, 42.09], [-5.02, -1.91, 41.29], [-7.64, 2.69, 41.29], [-3.66, -1.32, 41.09], [-4.13, -6.37, 40.86], [-4.19, -4.88, 40.65], [-5.49, -6.95, 40.64], [-7.15, -4.43, 39.85], [-3.25, -1.57, 39.72], [-4.85, -3.81, 38.77], [-5.83, 3.28, 38.73], [-3.09, -4.24, 38.2], [-4.67, 1.9, 38.17], [-5.45, -5.51, 38.13], [-5.0, -0.47, 36.94], [-5.13, -3.14, 36.9], [-6.56, 3.32, 36.86], [-2.36, -4.29, 36.33], [-4.39, 1.23, 36.3], [-7.64, -4.1, 35.37], [-2.74, -1.9, 35.23], [-5.02, -1.91, 34.43], [-7.64, 2.69, 34.44], [-3.66, -1.32, 34.23], [-4.13, -6.37, 34.0], [-4.19, -4.88, 33.79], [-5.49, -6.95, 33.78], [-7.15, -4.43, 32.99], [-3.23, -1.58, 32.86], [-4.84, -3.81, 31.89], [-5.82, 3.26, 31.91], [-3.11, -4.23, 31.19], [-4.74, 1.83, 31.27], [-5.39, -5.58, 31.3], [-4.94, -0.54, 30.13], [-5.35, -3.25, 30.03], [-6.54, 3.43, 29.99], [-2.3, -4.29, 29.34], [-4.35, 1.15, 29.38], [-2.83, -2.23, 27.7], [-5.24, -1.99, 27.75], [-7.6, 2.75, 27.69], [-3.94, -1.43, 27.2], [-4.13, -1.44, 25.76], [-3.54, -6.73, 48.93], [-7.97, -3.89, 47.64], [-8.05, -2.39, 47.43], [-1.5, -9.48, 47.44], [-3.2, -6.94, 46.51], [-0.9, -6.36, 45.68], [-1.86, 0.79, 45.68], [-6.97, -1.62, 45.07], [-0.83, -0.71, 45.07], [-1.43, -8.08, 44.99], [-0.98, -3.04, 43.78], [-1.27, -5.72, 43.78], [-2.58, 0.86, 43.78], [-6.28, -1.76, 43.18], [-0.41, -1.28, 43.18], [-3.71, -6.62, 42.23], [-6.68, 0.62, 42.09], [-1.09, -4.43, 41.29], [-3.7, 0.16, 41.29], [-7.59, 1.2, 41.09], [-8.06, -3.85, 40.86], [-8.12, -2.36, 40.65], [-1.56, -9.47, 40.64], [-3.22, -6.95, 39.85], [-7.18, 0.95, 39.72], [-0.92, -6.33, 38.77], [-1.9, 0.76, 38.73], [-7.02, -1.72, 38.2], [-0.74, -0.62, 38.17], [-1.52, -8.03, 38.13], [-1.07, -2.99, 36.94], [-1.19, -5.66, 36.9], [-2.62, 0.8, 36.86], [-6.29, -1.76, 36.33], [-0.46, -1.29, 36.3], [-3.71, -6.62, 35.37], [-6.68, 0.62, 35.23], [-1.09, -4.43, 34.43], [-3.7, 0.16, 34.44], [-7.59, 1.2, 34.23], [-8.06, -3.85, 34.0], [-8.12, -2.36, 33.79], [-1.56, -9.47, 33.78], [-3.22, -6.95, 32.99], [-7.17, 0.94, 32.86], [-0.91, -6.31, 31.98], [-1.89, 0.74, 31.92], [-7.0, -1.66, 31.42], [-0.73, -0.65, 31.32], [-1.5, -8.04, 31.29], [-1.16, -2.9, 30.03], [-1.21, -5.68, 30.03], [-2.58, 0.75, 30.03], [-6.35, -1.71, 29.49], [-0.43, -1.23, 29.4], [-6.53, 0.73, 28.54], [-0.83, -4.47, 27.63], [-3.78, -0.02, 27.69], [-7.4, 1.28, 27.45], [-6.78, 1.18, 26.15]], "relaxed_positions_A": [[-6.9, 1.09, 7.08], [-4.18, -1.1, 7.07], [-2.78, -0.0, 8.11], [-4.39, -2.52, 7.87], [-8.06, 2.24, 8.81], [-3.05, -2.23, 8.83], [-1.91, -4.62, 9.51], [-1.33, -0.41, 9.52], [-1.62, -2.52, 10.34], [-5.55, 0.0, 10.37], [-3.37, -3.68, 11.23], [-7.72, 3.68, 11.23], [-2.63, -1.37, 11.83], [-0.6, -3.68, 11.82], [-4.39, -2.52, 12.69], [-2.77, 0.0, 12.69], [-4.08, -0.44, 13.55], [-7.02, 0.44, 13.55], [-0.31, -2.08, 14.17], [-2.92, -2.96, 14.17], [-5.55, 0.0, 15.03], [-1.62, -2.52, 15.03], [-1.76, -1.15, 15.89], [-1.47, -3.89, 15.89], [-6.56, 1.15, 16.5], [-4.54, -1.15, 16.5], [-0.46, -5.04, 17.36], [-4.39, -2.52, 17.36], [-8.01, 2.08, 18.22], [-3.09, -2.08, 18.22], [-1.93, -4.6, 18.84], [-1.3, -0.44, 18.84], [-1.62, -2.52, 19.7], [-5.55, 0.0, 19.7], [-3.37, -3.67, 20.57], [-7.72, 3.67, 20.56], [-2.66, -1.34, 21.16], [-0.57, -3.7, 21.17], [-4.41, -2.5, 22.04], [-2.81, 0.01, 22.03], [-4.14, -0.41, 22.89], [-6.97, 0.41, 22.93], [-0.29, -2.2, 23.53], [-2.94, -2.82, 23.5], [-3.23, -5.02, 24.22], [-1.63, -2.5, 24.47], [-1.38, -1.11, 25.32], [-1.83, -3.92, 25.27], [-2.27, -8.99, 7.08], [-6.5, 3.94, 7.07], [-6.01, -5.04, 8.11], [-6.71, 2.52, 7.87], [-3.43, -7.85, 8.81], [-5.36, 2.82, 8.83], [-4.23, 0.42, 9.51], [-4.56, -5.46, 9.52], [-4.85, -7.56, 10.34], [-0.0, 0.0, 10.37], [-5.68, 1.36, 11.23], [-3.09, -6.41, 11.23], [-5.87, -6.41, 11.83], [-2.91, 1.36, 11.82], [-6.71, 2.52, 12.69], [-6.01, -5.04, 12.69], [-7.31, -5.48, 13.55], [-1.47, 0.44, 13.55], [-3.55, -7.12, 14.17], [-5.24, 2.08, 14.17], [-7.86, 5.04, 15.03], [-3.93, 2.52, 15.03], [-5.0, -6.2, 15.89], [-3.79, 1.15, 15.89], [-1.93, -8.93, 16.5], [-6.85, 3.89, 16.5], [-2.77, 0.0, 17.36], [-6.71, 2.52, 17.36], [-3.38, -8.0, 18.22], [-5.4, 2.96, 18.22], [-4.24, 0.44, 18.84], [-4.54, -5.48, 18.84], [-3.93, 2.52, 19.7], [-7.86, 5.04, 19.7], [-5.69, 1.36, 20.57], [-3.08, -6.41, 20.56], [-5.86, -6.41, 21.15], [-2.93, 1.38, 21.17], [-6.69, 2.51, 22.05], [-6.01, -5.04, 21.99], [-7.34, -5.46, 22.83], [-1.49, 0.43, 22.88], [-3.52, -7.2, 23.53], [-5.28, 2.27, 23.58], [-5.54, -0.03, 24.41], [-4.84, -7.52, 24.49], [-4.62, -6.1, 25.33], [-4.03, 1.16, 25.29], [-4.59, -3.95, 7.08], [-1.87, -6.15, 7.07], [-0.46, -5.04, 8.11], [-2.08, -7.56, 7.87], [-5.74, -2.81, 8.81], [-0.73, -7.27, 8.83], [-7.46, -4.62, 9.51], [-6.88, -0.41, 9.52], [-7.17, -2.52, 10.34], [-3.23, -5.04, 10.37], [-1.05, -8.72, 11.23], [-5.41, -1.36, 11.23], [-8.18, -1.37, 11.83], [-6.15, -3.68, 11.82], [-2.08, -7.56, 12.69], [-8.32, 0.0, 12.69], [-1.76, -5.48, 13.55], [-4.7, -4.6, 13.55], [-5.86, -2.08, 14.17], [-8.47, -2.96, 14.17], [-3.23, -5.04, 15.03], [-7.16, -2.52, 15.03], [-7.31, -1.15, 15.89], [-7.02, -3.89, 15.89], [-4.24, -3.89, 16.5], [-2.22, -6.2, 16.5], [-6.01, -5.04, 17.36], [-2.08, -7.56, 17.36], [-5.7, -2.96, 18.22], [-0.77, -7.12, 18.22], [-7.48, -4.6, 18.84], [-6.85, -0.44, 18.84], [-7.16, -2.52, 19.7], [-3.23, -5.04, 19.7], [-1.06, -8.72, 20.57], [-5.41, -1.37, 20.56], [-8.15, -1.38, 21.19], [-6.15, -3.68, 21.14], [-2.07, -7.56, 22.04], [-8.28, -0.01, 22.04], [-1.75, -5.48, 22.88], [-4.7, -4.61, 22.85], [-5.85, -2.25, 23.55], [-8.52, -2.88, 23.57], [0.0, -0.02, 24.24], [-7.17, -2.59, 24.5], [-7.03, -1.21, 25.35], [-7.35, -4.01, 25.31], [-7.5, -4.2, 48.92], [-4.07, -6.4, 47.63], [-4.15, -4.9, 47.42], [-5.46, -6.96, 47.43], [-7.16, -4.42, 46.5], [-4.86, -3.83, 45.67], [-5.82, 3.32, 45.67], [-3.06, -4.13, 45.06], [-4.79, 1.82, 45.06], [-5.39, -5.55, 44.98], [-4.94, -0.51, 43.77], [-5.23, -3.19, 43.77], [-6.54, 3.39, 43.77], [-2.37, -4.27, 43.17], [-4.38, 1.25, 43.17], [-7.67, -4.09, 42.22], [-2.77, -1.89, 42.08], [-5.05, -1.9, 41.28], [-7.66, 2.69, 41.28], [-3.69, -1.31, 41.08], [-4.16, -6.36, 40.85], [-4.22, -4.88, 40.63], [-5.52, -6.94, 40.63], [-7.18, -4.42, 39.84], [-3.28, -1.56, 39.71], [-4.88, -3.8, 38.76], [-5.86, 3.29, 38.72], [-3.12, -4.23, 38.19], [-4.7, 1.91, 38.16], [-5.48, -5.51, 38.12], [-5.03, -0.46, 36.93], [-5.15, -3.13, 36.89], [-6.58, 3.33, 36.85], [-2.39, -4.28, 36.32], [-4.42, 1.24, 36.29], [-7.67, -4.09, 35.36], [-2.77, -1.89, 35.22], [-5.05, -1.9, 34.42], [-7.66, 2.69, 34.43], [-3.69, -1.31, 34.22], [-4.16, -6.36, 33.99], [-4.22, -4.88, 33.78], [-5.52, -6.94, 33.77], [-7.18, -4.42, 32.98], [-3.26, -1.57, 32.85], [-4.87, -3.8, 31.86], [-5.86, 3.28, 31.87], [-3.15, -4.23, 31.16], [-4.78, 1.87, 31.24], [-5.45, -5.55, 31.27], [-4.98, -0.51, 30.13], [-5.37, -3.22, 30.02], [-6.6, 3.45, 30.0], [-2.32, -4.28, 29.33], [-4.38, 1.16, 29.36], [-2.83, -2.2, 27.8], [-5.25, -1.96, 27.76], [-7.64, 2.77, 27.7], [-3.93, -1.43, 27.23], [-4.07, -1.48, 25.79], [-3.57, -6.72, 48.92], [-8.0, -3.88, 47.63], [-8.08, -2.38, 47.42], [-1.53, -9.48, 47.43], [-3.23, -6.94, 46.5], [-0.92, -6.35, 45.67], [-1.88, 0.8, 45.67], [-7.0, -1.61, 45.06], [-0.86, -0.7, 45.06], [-1.46, -8.07, 44.98], [-1.01, -3.03, 43.77], [-1.3, -5.72, 43.77], [-2.61, 0.87, 43.77], [-6.31, -1.75, 43.17], [-0.44, -1.27, 43.17], [-3.73, -6.61, 42.22], [-6.7, 0.63, 42.08], [-1.12, -4.42, 41.28], [-3.73, 0.17, 41.28], [-7.62, 1.21, 41.08], [-8.09, -3.84, 40.85], [-8.15, -2.35, 40.63], [-1.58, -9.47, 40.63], [-3.25, -6.94, 39.84], [-7.21, 0.96, 39.71], [-0.95, -6.32, 38.76], [-1.93, 0.77, 38.72], [-7.05, -1.71, 38.19], [-0.76, -0.61, 38.16], [-1.55, -8.03, 38.12], [-1.1, -2.98, 36.93], [-1.22, -5.65, 36.89], [-2.65, 0.81, 36.85], [-6.32, -1.76, 36.32], [-0.48, -1.28, 36.29], [-3.73, -6.61, 35.36], [-6.7, 0.63, 35.22], [-1.12, -4.42, 34.42], [-3.73, 0.17, 34.43], [-7.62, 1.21, 34.22], [-8.09, -3.84, 33.99], [-8.15, -2.35, 33.78], [-1.58, -9.47, 33.77], [-3.25, -6.94, 32.98], [-7.21, 0.95, 32.85], [-0.94, -6.3, 31.95], [-1.92, 0.77, 31.89], [-7.03, -1.65, 31.4], [-0.77, -0.62, 31.3], [-1.54, -8.02, 31.27], [-1.22, -2.88, 30.03], [-1.23, -5.65, 30.03], [-2.62, 0.77, 30.02], [-6.37, -1.68, 29.48], [-0.49, -1.22, 29.4], [-6.56, 0.76, 28.57], [-0.85, -4.46, 27.65], [-3.78, -0.01, 27.7], [-7.42, 1.3, 27.45], [-6.8, 1.19, 26.17]], "largest_force_eV_per_A": 0.09}, "run_times": ["structure search with the learned potential PET-MAD and D3 (264 atoms): 1,314 s on 16 vCPUs (AMD EPYC).", "r²SCAN+rVV10 potentials and edges of a bulk crystal in our DFT code, 2 runs (12 to 20 atoms): 5 to 8 s each on 16 vCPUs (AMD EPYC).", "HSE06 band edges of a bulk crystal in our DFT code, 2 runs (12 to 20 atoms): 9 to 12 s each on 16 vCPUs (AMD EPYC, Intel Xeon).", "r²SCAN+rVV10 relaxation of a slab in our DFT code, 3 runs (120 to 264 atoms): 102 to 1,486 s each on 16 vCPUs (AMD EPYC).", "r²SCAN+rVV10 single point of a slab in our DFT code (264 atoms): 468 s on 60 vCPUs (Intel Xeon).", "r²SCAN+rVV10 single point of a slab in our DFT code, 2 runs (120 to 144 atoms): 114 to 115 s each on 16 vCPUs (AMD EPYC)."]}